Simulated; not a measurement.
{"film": "amorphous In–Ga–Zn oxide (In:Ga:Zn = 3:1:2)", "defect": "one added F", "series": "Added F atoms in amorphous In–Ga–Zn oxide (In:Ga:Zn = 3:1:2), from site to site", "method": "Plane-wave PAW DFT in our DFT code, at the one k-point (¼, ¼, ¼) and at the film's own fixed lattice. r²SCAN found the structures, with the middle of a smooth cutoff at 330 eV in the searches and then at 540 eV. HSE06, DD-PBE0 and HISS are single points at those structures, at 510 eV. DD-PBE0 has 1/ε∞ = 0.26 of exact exchange, by the film's calculated ε∞, and HISS is a double range-separated hybrid. An even number of electrons was relaxed without spin, and then tested for a lower magnetic state in r²SCAN, but not in the hybrids. \"HSE06, relaxed\" is no single point, but has each structure converged again in HSE06. At each charge DFT relaxed starting structures about the site. Where a first round of those gave a form of the wanted sort, with an even number of electrons, a learned potential proposed more. The lowest form of that sort was taken, which needn't be the lowest in the cell. Where hops were searched, it then settled, step by step, into any lower minimum that it reaches with its charge kept, either over less than 0.2 eV or, if that minimum is no hop away, by a way no higher than its lowest hop. The film wasn't annealed about it. Only the ion F⁻ was searched, between the film's atoms or in the place of an O that it pushes out. The first starts lay within about 3.5 Å of the chosen O, and were followed wherever they relaxed to. A hop moves the defect by over 1.5 Å, or changes which anions are bonded to each other. It keeps its charge all the way, and in r²SCAN has a barrier back of at least 0.15 eV. Ways on which the charge leaves for a band weren't aimed at, and don't count. A move of under 2.5 Å counts only if the ion both loses a metal and gains one. Changing places with an O was hardly searched. A hop may only cross the void that it's in, and leaving that can take several times as much, so the lowest doesn't show how mobile it is. A hop's barrier is r²SCAN's highest saddle over the start, with no zero-point energy or correction for images. Where it has several, those within 0.1 eV of that one were tested too, and some lower ones, as where its prefactor is large. Its rate adds the waiting time over any of them that lengthens the wait by a quarter or more in some method. An untested one may still be the slowest. A rate is along that one way, and counts no time in any minimum but the start. A hop's end may fall further. A single hop may be undone, so these aren't the activation energies of diffusion. Climbing-image nudged elastic bands (NEBs) ran towards the likeliest neighbouring minima. A saddle was sought at each hump, and any that converged was relaxed down both sides, until saddles, or NEBs with no hump, joined the two ends, or a few rounds had run. The lowest hops found are given, with each sort of end in turn. Rates are from harmonic transition-state theory with quantum modes and no thermal expansion, times Skodje and Truhlar's tunnelling factor for a parabolic barrier. A prefactor is one saddle's rate divided by exp(−barrier/kT), so it includes the zero-point energy, which the barrier leaves out. Every method's rate has r²SCAN's prefactor, in which any other mode within 15 cm⁻¹ of zero counts as 15. The modes are the whole cell's, at the lower cutoff. Structures and charges are r²SCAN's. A way that was still unjoined after a few rounds of NEBs was dropped, unless those put it under every joined hop, in which case more were run. In, Ga and Zn count as bonded to O, F or N within 2.65, 2.35 and 2.5 Å, and to Cl within 0.35 more. Two anions are bonded within 2.1 Å, or 2.3 with Cl. A metal's count of O leaves out an added O₂. Its bond to O is broken or made if it passes that length by 0.15 Å on both sides.", "film's_making": "The film is modelled by 7 cubic, periodic and stoichiometric cells of 168 atoms, with no surface and no hydrogen of their own. A learned potential cooled each from a melt, at 10 K/ps from 1,900 to 700 K, at no pressure. 1 more of this film's cells was dropped for beginning to crystallise. r²SCAN relaxed the cells to zero pressure, though a cube keeps a shear stress of about 1 GPa, and aged them: it put a vacancy (neutral, and +2) or a proton at each O, or a hydride beside each metal atom, relaxed, undid that and relaxed again, and kept any form that was over 0.04 eV lower with no O–O or metal–metal bond. A wider search can still find lower ones. A sputtered or ALD film isn't made so, and its structure may differ.", "known_errors": "At 14 sites of seven such defects in two compositions, r²SCAN's search was repeated with about twice the starts and paths. Two, of F and Cl in an O's place, found lower starts and hadn't ended. Of the others' 14 lowest barriers, eight stayed within 0.05 eV, and six fell, by 3 to 23%, so a lower hop is often missed. Converged again in cells four times as large, in r²SCAN at the lower cutoff, 13 barriers moved by 0.06 eV (root mean square; 4% of their mean), and one of them by about 20%. Another, which moves 26 atoms, didn't converge there. At the same structures, 94 r²SCAN barriers, none of them O₂'s, differed in VASP by 0.05 eV (root mean square; 4% of their mean), and the oxide ion's by 9%. Against the RPA at the same structures, 131 barriers of F, Cl, N₂ and the oxide ion differed by 8% in r²SCAN, 4% in HSE06, 5% in DD-PBE0 and 14% in HISS (root mean squares, over their mean of 1.3 eV). These defects' prefactors weren't tested, and nor was the harmonic approximation.", "lab_check": "We know of no measured barrier or rate that is surely this defect's, so these values are unchecked.", "cell": {"atoms": "In36 Ga12 Zn24 O96", "side_Å": 12.93, "film's_density_g/cm³": 6.19}, "site": "cell 4, site 73, an O that was chosen at random, apart from its cell's others", "charges": [{"charge": "−1", "start": {"it_is": "a fluoride ion", "its_anions": [{"atom": "F", "its_metals_(and_how_many_O_each_has)": "Ga at 2.06 Å (4 O), In at 2.07 Å (5 O), Zn at 2.35 Å (4 O)", "Bader_charge_e": -0.81}]}, "search": "21 relaxations at neighbouring places, 29 NEBs and 29 saddles, some of which may be the same", "hops": [{"hop": "F moves to another place", "its_move_Å": 1.99, "its_metals": {"kept": "Ga", "lost": "InZn", "gained": "In"}, "saddles_on_the_way": 2, "film's_change": {"furthest_move": "F by 1.99 Å", "move_over_0.5_Å": "1 F and 2 O", "bonds_broken": "1 In–O and 1 Ga–O", "bonds_made": "1 In–O and 1 Ga–O"}, "saddle": {"its_unstable_mode_moves_most": "F", "its_anions": [{"atom": "F", "its_metals_(and_how_many_O_each_has)": "Ga at 1.97 Å (4 O), In at 2.57 Å (5 O)", "Bader_charge_e": -0.82}], "atoms_within_3.5_Å_of_the_moving_F_xyz": "F 0.00 0.00 0.00; Ga -1.87 0.48 0.41; In 2.08 0.71 1.33; O -2.22 -0.34 -1.25; O 2.55 0.17 -0.60; O 0.51 0.73 2.52; In 1.40 1.30 -2.00; O -1.47 2.27 0.65; O -2.01 -0.54 1.98; In -0.42 -2.73 0.78; O 0.42 -2.62 -1.12; Zn 2.15 -1.52 -1.53; O 1.01 -0.60 -2.92; In -0.88 -1.53 -2.76", "imaginary_wavenumber_cm⁻¹": 115}, "end": {"it_is": "a fluoride ion", "its_anions": [{"atom": "F", "its_metals_(and_how_many_O_each_has)": "Ga at 2.09 Å (4 O), In at 2.16 Å (4 O)", "Bader_charge_e": -0.81}]}, "end_over_the_start_eV": {"r²SCAN": 0.24, "HSE06": 0.14, "DD-PBE0": 0.14, "HISS": 0.01, "HSE06, relaxed": 0.15}, "barrier_eV": {"r²SCAN": 0.48, "HSE06": 0.4, "DD-PBE0": 0.4, "HISS": 0.29, "HSE06, relaxed": 0.41}, "barrier's_range_across_methods": {"eV": 0.19, "percent_of_their_mean": 48}, "zero-point_change_eV": 0.05, "other_saddles_that_slow_it": [{"over_r²SCAN's_highest_eV": {"r²SCAN": -0.15, "HSE06": -0.1, "DD-PBE0": -0.1, "HISS": -0.03}, "imaginary_wavenumber_cm⁻¹": 78, "zero-point_change_eV": 0.02, "prefactor_THz": {"100 °C": 0.47, "250 °C": 0.54, "400 °C": 0.57}}], "rates": {"100 °C": {"prefactor_THz": 0.25, "log10_of_the_rate_per_second": {"r²SCAN": 4.8, "HSE06": 6.0, "DD-PBE0": 6.0, "HISS": 7.3, "HSE06, relaxed": 5.9}, "range_in_decades": 2.5}, "250 °C": {"prefactor_THz": 0.32, "log10_of_the_rate_per_second": {"r²SCAN": 6.8, "HSE06": 7.6, "DD-PBE0": 7.7, "HISS": 8.6, "HSE06, relaxed": 7.5}, "range_in_decades": 1.7}, "400 °C": {"prefactor_THz": 0.36, "log10_of_the_rate_per_second": {"r²SCAN": 7.9, "HSE06": 8.5, "DD-PBE0": 8.6, "HISS": 9.2, "HSE06, relaxed": 8.4}, "range_in_decades": 1.3}}, "notes": ["Its rates count the other saddle given too, while the barrier and the prefactor beside them are those of r²SCAN's highest alone. A height over it is from single points at both saddles, as the search left them, with spin tested only at a narrow gap. Relaxed HSE06 takes HSE06's."]}, {"hop": "F moves to another place", "its_move_Å": 2.38, "its_metals": {"kept": "Ga", "lost": "InZn", "gained": "In2"}, "saddles_on_the_way": 2, "film's_change": {"furthest_move": "O by 2.59 Å", "move_over_0.5_Å": "3 O, 1 F and 1 Zn", "bonds_broken": "3 In–O and 1 Zn–O", "bonds_made": "2 In–O and 1 Zn–O"}, "saddle": {"its_unstable_mode_moves_most": "O", "its_anions": [{"atom": "F", "its_metals_(and_how_many_O_each_has)": "In at 2.15 Å (5 O), In at 2.27 Å (4 O), In at 2.27 Å (5 O)", "Bader_charge_e": -0.79}], "moving_O's_metals": "Ga at 1.79 Å (4 O), In at 2.10 Å (5 O)", "atoms_within_3.5_Å_of_the_moving_O_xyz": "O 0.00 0.00 0.00; Ga -0.40 1.27 1.19; In 0.62 -1.81 0.88; F -1.43 0.59 -1.89; O 1.61 -1.86 -1.06; O -1.52 -1.98 1.08; In 0.29 -0.71 -2.62; In -2.40 -1.11 -0.75; O 1.21 1.42 2.25; O -1.25 0.46 2.65; O -1.14 -2.11 -2.01; O -0.47 3.10 0.94; O 2.13 0.32 -2.70", "imaginary_wavenumber_cm⁻¹": 71}, "end": {"it_is": "a fluoride ion", "its_anions": [{"atom": "F", "its_metals_(and_how_many_O_each_has)": "Ga at 2.05 Å (4 O), In at 2.34 Å (5 O), In at 2.52 Å (5 O)", "Bader_charge_e": -0.82}]}, "end_over_the_start_eV": {"r²SCAN": 0.64, "HSE06": 0.5, "DD-PBE0": 0.49, "HISS": 0.37, "HSE06, relaxed": 0.5}, "barrier_eV": {"r²SCAN": 0.92, "HSE06": 0.85, "DD-PBE0": 0.84, "HISS": 0.72, "HSE06, relaxed": 0.86}, "barrier's_range_across_methods": {"eV": 0.2, "percent_of_their_mean": 24}, "zero-point_change_eV": 0.07, "other_saddles_that_slow_it": [{"over_r²SCAN's_highest_eV": {"r²SCAN": -0.05, "HSE06": -0.04, "DD-PBE0": -0.04, "HISS": 0.0}, "imaginary_wavenumber_cm⁻¹": 33, "zero-point_change_eV": 0.05, "prefactor_THz": {"100 °C": 0.25, "250 °C": 0.32, "400 °C": 0.36}}], "rates": {"100 °C": {"prefactor_THz": 0.063, "log10_of_the_rate_per_second": {"r²SCAN": -1.6, "HSE06": -0.7, "DD-PBE0": -0.5, "HISS": 1.0, "HSE06, relaxed": -0.8}, "range_in_decades": 2.6}, "250 °C": {"prefactor_THz": 0.087, "log10_of_the_rate_per_second": {"r²SCAN": 2.0, "HSE06": 2.7, "DD-PBE0": 2.8, "HISS": 3.9, "HSE06, relaxed": 2.7}, "range_in_decades": 1.9}, "400 °C": {"prefactor_THz": 0.1, "log10_of_the_rate_per_second": {"r²SCAN": 4.1, "HSE06": 4.6, "DD-PBE0": 4.7, "HISS": 5.5, "HSE06, relaxed": 4.5}, "range_in_decades": 1.4}}, "notes": ["Its rates count the other saddle given too, while the barrier and the prefactor beside them are those of r²SCAN's highest alone. A height over it is from single points at both saddles, as the search left them, with spin tested only at a narrow gap. Relaxed HSE06 takes HSE06's."]}], "barriers_of_the_other_hops_that_were_found,_in_r²SCAN_at_the_lower_cutoff_eV": [0.92, 1.39, 1.87, 1.94, 2.27, 2.75]}], "note_on_the_runs": "A run of rough relaxations has up to four, with the time of all and the steps of the longest.", "run_times": ["rough r²SCAN relaxations of a search, in our DFT code, 6 runs (169 atoms): 169 to 1,335 s each on 4 vCPUs (AMD EPYC, Intel Xeon).", "rough r²SCAN bands, with their saddles and descents, in our DFT code, 29 runs (169 atoms): 275 to 10,030 s each on 4 vCPUs (AMD EPYC, AMD EPYC 9755, Intel Xeon).", "r²SCAN saddle search and single point, in our DFT code, 2 runs (169 atoms): 633 to 706 s each on 8 vCPUs (Intel Xeon).", "single points in HSE06, DD-PBE0, HISS, with the search for lower states, in our DFT code, 4 runs (169 atoms): 40 to 50 s each on one H100.", "HSE06 saddle search and single point, in our DFT code, 2 runs (169 atoms): 30 to 40 s each on one H100.", "r²SCAN relaxation and single point, in our DFT code, 2 runs (169 atoms): 201 to 567 s each on 8 vCPUs (AMD EPYC, Intel Xeon).", "HSE06 relaxation and single point, in our DFT code, 2 runs (169 atoms): 23 to 26 s each on one H100.", "the whole cell's rough r²SCAN force constants, by finite differences, in our DFT code, 5 runs (169 atoms): 200 to 227 s each on one H100.", "single points in r²SCAN, HSE06, DD-PBE0, HISS, with the search for lower states, in our DFT code, 4 runs (169 atoms): 42 to 53 s each on one H100."]}